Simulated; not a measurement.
{"reaction": "Hf(CH3O)3Cp + C6H5OH → Hf(OC6H5)(CH3O)3 + CpH", "site": "C6H5OH stands for a phenolic hydroxyl. The surface is an oxidised carbon mask, or a resist.", "what": "Exchange. It breaks Hf–C and H–O, and makes Hf–O and H–C.", "abbreviations": {"CpH": "cyclopentadiene, C5H6", "Cp": "cyclopentadienyl, C5H5"}, "about": "In area-selective deposition, unwanted growth often starts at a few sites or flaws of the surface that should stay bare. This is one first reaction at such a site, of a precursor, a fragment of one, an inhibitor, a co-reactant or a by-product. The second reactant is a small molecule that stands for one site of a surface, and its other groups only cap the bonds that would go on into the solid. It's free in the gas, so it lacks the solid's stiffness, crowding and neighbouring sites, and a cap that bends round and binds can set a value or a trend. Each molecule is taken as a monomer, though some dimerise, as many of Al's do. The entropies and rates are those of two free molecules, so they don't give a chance of sticking to a surface. The reaction was listed by rule, so the same pair may react faster in another way, and its molecules may never have been made. A complex may be held by a cap, and needn't be the lowest. Formulas show which atoms were joined at the start, and no multiple bonds.", "method": {"program": "PySCF 2.15.1, in Gaussian basis sets with density fitting. Elements beyond Kr have scalar-relativistic core potentials, and lighter ones no relativity.", "search": "The learned potential OrbMol-v2 searched each molecule's shapes, conformers and spins. It sought the path from random guesses with the bonds half made, and by drawing the free molecules together, and followed each saddle down on both sides. Isomers of one complex are taken to interconvert freely.", "structures": "The lowest few forms of each molecule and the lowest path's saddles were relaxed in ωB97X-D3(BJ), in def2-TZVP with def2-SVP on C and H. So were that path's intermediates, and the reactants' complex and the deepest one where the potential binds them by over 34 kJ/mol, in one whole spin. That functional also gave the harmonic vibrations (by finite differences), the dipoles, the Mayer bond orders and the Hirshfeld charges, whose free atoms are spherical, spin-restricted Hartree–Fock ones.", "energies": "Single points on those structures in def2-TZVPD, with no counterpoise correction. ωB97M-V is the main method, and each molecule has the spin that is lowest in it. Open shells are unrestricted, and so is a singlet saddle, pair's complex or molecule with a partly filled d shell, where ωB97X-D3(BJ) finds that lower. Those states were tested for stability only in that functional, from which the others start. The d⁰ molecules of Cr, Ru and Os were tested too, unless a doubt says otherwise, but are taken as open shells only where all four functionals prefer that by 8 kJ/mol or more, since exact exchange favours it. Other singlet molecules are restricted and untested. r²SCAN has no exact exchange, and usually puts barriers too low. Spin–orbit coupling is left out, but for the levels of free O, OH and halogen atoms, which are from separate first-order PBE0 runs in our DFT code.", "thermal_terms": "Ideal gases at 1 bar, of rigid rotors with unscaled harmonic vibrations, each in one conformer. The entropy of modes under about 100 cm⁻¹ is damped by Grimme's formula. All the methods share these terms.", "rates": "Transition-state theory from the free reactants over each saddle, with Eckart's tunnelling. That is in series with their meeting, as hard spheres 5 Å across, and with the products' parting, by detailed balance with such a meeting (or for a single product, with its falling apart at kT/h). They're forward rates, in the limit of high pressure, with any complex in a steady state. An error of 10 kJ/mol changes one eightfold at 300 °C. The shared entropies' error can be tenfold too, and isn't in the spread."}, "known_errors": ["Against measurements on small molecules, ωB97M-V missed three of our five marks. Its reaction enthalpies are off by 7 kJ/mol on average (8%) in 27 cases with no transition metal, which passed, and by 20 (24%) in 14 with one, which missed. Its 16 rates of abstraction are off threefold on average, which passed. Its 12 other rates are off twentyfold, and their changes between like cases by 106%, which missed. The worst are its only two of transition metals: Ti(NMe2)4 with NH3 is ten million times too slow, for no known reason, and Fe(CO)4 with H2, which changes spin, 20,000 times too fast. Its 20 activation energies are off by 7 kJ/mol (42%), which missed. In that order CCSD(T), which lacks that Ti case, is off by 6%, 16%, elevenfold, eightfold and 21%. Four more cases have no calculated rate. Nearly all the rates are of silanes and germanes, and none is of Mo, W, Ru, Rh or Ir, nor of an exchange between centres, a silylation, an addition to an oxo or a transfer of O.", "In 47 random cases with a rate, most of them small, a separate search from other random starts gave one over ten times higher in 1 (2%), by 300,000 times, and over ten times lower in 2.", "DFT refines only the potential's lowest saddle for a stage, unless that fails. ", "No site's model was checked against a measurement on a surface. So a small difference between two sites may be chance."], "molecules": {"Hf(CH3O)3Cp": {"spin": "singlet", "reacting_bonds": ["Hf–C 2.51 Å, order 0.32; summed over that group's 5 donor atoms, 1.56"], "charges_e": ["Hf +0.73"], "dipole_D": 1.52, "symmetry_number": 1}, "C6H5OH": {"spin": "singlet", "reacting_bonds": ["H–O 0.96 Å, order 0.96"], "dipole_D": 1.35, "symmetry_number": 1}, "Hf(OC6H5)(CH3O)3": {"spin": "singlet", "reacting_bonds": ["Hf–O 1.96 Å, order 0.89"], "charges_e": ["Hf +0.89"], "dipole_D": 1.9, "symmetry_number": 1}, "CpH": {"spin": "singlet", "reacting_bonds": ["H–C 1.11 Å, order 0.92"], "dipole_D": 0.49, "symmetry_number": 2}}, "reaction_enthalpy_at_298_K_kJ_mol": {"ωB97M-V": 2.8, "PW6B95-D3(BJ)": 6.0, "PBE0-D3(BJ)": 4.2, "r²SCAN-D4": 1.0, "range": "5.0 kJ/mol, of values near zero", "signs": "too near zero to tell"}, "of_which_zero_point_kJ_mol": -5.9, "reaction_entropy_at_298_K_J_mol_K": 31.4, "ωB97M-V_reaction_free_energy_at_1_bar_kJ_mol": {"100 °C": -7.9, "200 °C": -9.5, "300 °C": -10.8, "400 °C": -11.9}, "paths": [{"whole_spin": "singlet", "tries": 224, "path": "The lowest found. A lower one may exist.", "stages": [{"saddle_between": "the reactants' complex and the products' complex, by descents on the potential, whose saddle is like this one", "imaginary_mode_cm-1": "1059i", "enthalpy_over_the_free_reactants_at_298_K_kJ_mol": {"ωB97M-V": 50.1, "PW6B95-D3(BJ)": 57.2, "PBE0-D3(BJ)": 45.1, "r²SCAN-D4": 31.4, "range": "25.8 kJ/mol, 56% of their mean size", "signs": "agree"}, "of_which_zero_point_kJ_mol": -11.6, "entropy_at_298_K_J_mol_K": -188.3, "parting": ["Hf–C 2.67 Å, order 0.25; summed over that group's 5 donor atoms, 0.57", "H–O 1.32 Å, order 0.30"], "forming": ["Hf–O 2.14 Å, order 0.52", "H–C 1.32 Å, order 0.56"], "charge_on_the_first_reactants_atoms_e": 0.05, "structure_Å": "Hf 0.00 0.00 0.00; C -0.59 2.65 1.84; H -0.38 3.65 1.42; H -1.63 2.64 2.20; H 0.08 2.49 2.71; O -0.39 1.66 0.88; C -1.57 0.31 -2.89; H -2.44 -0.33 -3.10; H -1.87 1.36 -3.06; H -0.78 0.06 -3.62; O -1.12 0.13 -1.59; C -2.12 -2.17 0.87; H -2.68 -1.98 -0.06; H -2.76 -1.88 1.72; H -1.92 -3.26 0.94; O -0.92 -1.45 0.90; C 1.64 -0.93 -1.89; H 0.82 -1.46 -2.38; C 2.71 -1.50 -1.23; H 2.83 -2.56 -1.01; C 3.57 -0.44 -0.75; H 4.60 -0.59 -0.42; C 3.05 0.79 -1.30; H 3.48 1.78 -1.16; C 1.86 0.51 -1.94; H 1.22 1.24 -2.45; O 1.79 -0.26 1.15; H 2.83 -0.34 0.34; C 1.97 0.34 2.36; C 2.88 1.38 2.53; H 3.47 1.72 1.67; C 3.02 1.99 3.78; H 3.74 2.81 3.90; C 2.25 1.57 4.86; H 2.36 2.05 5.84; C 1.34 0.53 4.69; H 0.72 0.19 5.53; C 1.19 -0.10 3.45; H 0.48 -0.91 3.29"}], "lowest_complexes_found": [{"what": "the reactants' complex", "enthalpy_over_the_free_reactants_at_298_K_kJ_mol": {"ωB97M-V": -41.5, "PW6B95-D3(BJ)": -40.2, "PBE0-D3(BJ)": -40.7, "r²SCAN-D4": -40.1, "range": "1.4 kJ/mol, 3% of their mean size", "signs": "agree"}, "entropy_at_298_K_J_mol_K": -187.2, "parting": ["Hf–C 2.51 Å, order 0.33; summed over that group's 5 donor atoms, 1.61", "H–O 0.98 Å, order 0.92"], "forming": ["Hf–O 3.87 Å, order 0.03", "H–C 4.26 Å, order 0.00"], "charge_on_the_first_reactants_atoms_e": 0.06}]}], "rates": {"°C": [100, 200, 300, 400], "log10_rate_constant_cm3_per_molecule_and_s": {"ωB97M-V": [-23.0, -21.6, -20.6, -19.9], "PW6B95-D3(BJ)": [-24.0, -22.4, -21.3, -20.4], "PBE0-D3(BJ)": [-22.3, -21.0, -20.2, -19.5], "r²SCAN-D4": [-20.4, -19.5, -18.9, -18.4], "range": [3.6, 2.9, 2.4, 2.0]}, "ωB97M-V_log10_chance_per_collision": [-13.4, -12.1, -11.1, -10.4], "ωB97M-V_limited_at_300_°C_by": "a saddle", "ωB97M-V_tunnelling_factor_at_the_highest_saddle": [2.2, 1.6, 1.4, 1.3]}, "doubts": ["Some of these results are doubtful; see the notes after them."], "notes_on_the_results": {"doubts": ["On the potential the singlet saddle's descent towards the reactants stops in a strained form, about 21 kJ/mol over them. The way between the two wasn't sought, so the barrier may be higher."]}, "run_times": ["search over shapes, conformers and spins, with the learned potential OrbMol-v2, 2 runs (26 to 28 atoms): 119 to 138 s each on 16 vCPUs (AMD EPYC).", "ωB97X-D3(BJ) relaxations and vibrations, and single points in four functionals, in PySCF, 2 runs (26 to 28 atoms): 2,390 to 2,943 s each on 16 vCPUs (AMD EPYC, Intel Xeon).", "search over shapes, conformers and spins, with the learned potential OrbMol-v2, 2 runs (11 to 13 atoms): 20 to 37 s each on 4 vCPUs (AMD EPYC).", "ωB97X-D3(BJ) relaxations and vibrations, and single points in four functionals, in PySCF, 2 runs (11 to 13 atoms): 154 to 454 s each on 4 vCPUs (AMD EPYC, Intel Xeon).", "search for a reaction's path, with the learned potential OrbMol-v2, 2 runs (39 atoms): 1,454 to 2,397 s each on 16 vCPUs (AMD EPYC, Intel Xeon).", "ωB97X-D3(BJ) saddle search and vibrations, and single points in four functionals, in PySCF (39 atoms): 6,437 s on 32 vCPUs (AMD EPYC).", "ωB97X-D3(BJ) relaxation of a complex, its vibrations, and single points in four functionals, in PySCF (39 atoms): 6,692 s on 32 vCPUs (AMD EPYC)."]}